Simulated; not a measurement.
{"material": "Fm-3m NiO(100) on C2/c V₂Se₉(110)", "family": "junctions of semiconductors and insulators", "design": {"substrate": "V2Se9", "film": "NiO", "fit": 1}, "method": "One abrupt interface between two stoichiometric slabs in vacuum, at 0 K, with the film strained to the substrate. Indices are on the axes of each space group's standard setting. Each crystal was relaxed beforehand in r²SCAN+rVV10 in VASP. The learned potential PET-MAD ranked its faces and endings, and with D3 chose the arrangement, and but for magnetic metals and some other magnets set the film's thinning and inner displacements and each slab's far face, which DFT holds as they are. r²SCAN+rVV10 in our DFT code (PAW, 480 eV, dipole correction) relaxed up to 6 Å on each side of the interface, and the same atoms of each slab alone, for up to three pairs of endings. The values are those of the pair with the highest work of separation less the cost of its two cuts, which is the potential's less what the bare slabs gain in DFT. Band edges are those of the unstrained bulk crystals in HSE06, plus any spin–orbit shift from r²SCAN in VASP, lined up by the atoms' potentials in each slab's middle, and followed to the interface along any field there.", "check_against_measurements": {"summary": "The valence offsets were compared with published measurements on 103 pairs, whatever face was measured, and the conduction offsets on 40, many of them derived from measured gaps. They were 0.91 and 0.93 eV off (root mean square). Half of the valence offsets were within 0.38 eV, but 19 missed by over 1 eV, and the worst by 3.9 eV. Sorted afterwards, those with a face that is said to be made neutral by a partly filled plane, or with a warning of a field, did no better than predicting no change, and those with a gap of over 6 eV were about 1.2 eV off. The work and the dipole are unchecked. About a fifth of the library was added after this comparison: most of its magnets, ordered alloys and semimetals, every crystal of over 24 atoms, and those with Pr, Nd or a noble gas.", "properties": {"valence offset": {"bar": "missed, with a mean error in a change of 0.92 eV, against a bar of 0.35 and 1.76 for predicting no change", "least_change_taken_as_resolved": "0.95 eV"}, "conduction offset": {"bar": "missed, with a mean error in a change of 0.70 eV, against a bar of 0.35 and 1.42 for predicting no change", "least_change_taken_as_resolved": "0.95 eV"}}}, "known_limit": "Our DFT code often warns that a k-mesh, which is shifted off Γ, lacks the crystal's symmetry. For 107 bulk crystals with that warning, the HSE06 gaps were within 0.1 eV of VASP's. Its effect on the slabs is untested.", "warnings": ["HSE06 can miss a magnet's gap by over 1 eV. It makes those of iron(III)'s and chromium(III)'s oxides too wide, and those of manganese(II)'s compounds too narrow.", "Nothing tests how far the two crystals would react in time, or whether this interface could be grown. Other faces, endings or oxygen contents can give very different values."], "caution": "Some of these results are doubtful; see the notes after them.", "substrate": {"formula": "V2Se9", "space_group": "C2/c", "lattice_lengths_A": [10.542, 12.554, 8.15], "face": "(110)", "cells_in_the_ending": 1, "outer_planes_before_relaxing": "Se, Se at 0.7 Å, VSe at 1.1 Å, Se₄ at 2.4 Å (the cut goes through a plane of Se₂, and leaves it partly filled, with Se)", "on_the_relaxed_bare_face": "each element's outermost atom lies at a depth of 0.0 Å for Se and 1.7 Å for V", "hse06_gap_eV": 1.53, "r2scan_rvv10_gap_without_spin_orbit_coupling_eV": 0.8, "spin_orbit_coupling_included": true, "bare_ionisation_energy_eV": 5.75, "bare_electron_affinity_eV": 4.22}, "film": {"formula": "NiO", "space_group": "Fm-3m", "lattice_lengths_A": [4.149, 4.149, 4.149], "face": "(100)", "cells_in_the_ending": 1, "outer_planes_before_relaxing": "Ni₂O₂, Ni₂O₂ at 2.1 Å", "on_the_relaxed_bare_face": "each element's outermost atom lies at a depth of 0.0 Å for O and 0.0 Å for Ni", "space_group_note": "The group is that without the spins. The cell was relaxed in a magnetic order of lower symmetry.", "note": "The lattice lengths are the unstrained crystal's, and the bare levels the strained film's.", "hse06_gap_eV": 4.63, "r2scan_rvv10_gap_without_spin_orbit_coupling_eV": 2.4, "spin_orbit_coupling_included": false, "bare_ionisation_energy_eV": 6.04, "bare_electron_affinity_eV": 1.41}, "fit": "4 cells of NiO(100) on 1 of V₂Se₉(110), with [010] along [001], in 66.6 Å² and 210 atoms; the film is strained by +1.7% and −4.8% in the plane and +0.9% along its normal", "values": {"valence_offset_eV": -0.93, "conduction_offset_eV": 2.16, "work_of_separation_J_per_m2": 0.67, "shortest_distance_across_A": 2.33, "interface_dipole_eV": -0.64, "alignment": "straddling (type I), with the lower conduction edge in V₂Se₉ and the higher valence edge in V₂Se₉"}, "standard_errors": {}, "definitions": {"valence_offset_eV": "The film's valence edge less the substrate's.", "conduction_offset_eV": "The film's conduction edge less the substrate's.", "work_of_separation_J_per_m2": "The energy to part the interface into two relaxed slabs, with the film still strained.", "shortest_distance_across_A": "The shortest distance between an atom of the substrate and one of the film.", "interface_dipole_eV": "How far joining raises the film's levels against the substrate's, from where a common vacuum level puts them."}, "search": ["the learned potential PET-MAD, with D3's dispersion, relaxed 32 placings, and has a work of separation of 0.61 J/m² for this one", "V₂Se₉ ends, before relaxing and in one cell of its face, in Se, Se at 0.7 Å, VSe at 1.1 Å, Se₄ at 2.4 Å (the cut goes through a plane of Se₂, and leaves it partly filled, with Se)", "NiO ends, before relaxing and in one cell of its face, in Ni₂O₂, Ni₂O₂ at 2.1 Å", "the potential has no spin, and was given Mg in place of Ni"], "other_endings": [], "bonding": "shortest distance across 2.33 Å (Ni–Se, the film's atom first); contacts within 1.17 times their covalent radii and 0.7 Å of both atoms' shortest: Ni–Se 4.5 per nm² at 2.33–2.75 Å", "magnetism": ["bulk NiO is antiferromagnetic, with 1.6 µB on Ni, which came lowest from 3 collinear starts in VASP's r²SCAN before it was relaxed, by 170 meV for each magnetic atom; longer and non-collinear orders weren't tried, and the real crystal's may differ", "in our DFT code's spheres, which differ from VASP's, its magnetic atoms nearest the interface have 1.2 to 1.5 µB on Ni, against 1.5 µB on Ni at the bare face; inside the slab they have 1.6 µB on Ni", "NiO's cells are counted as magnetic ones, and its slab's moments needn't cancel", "with spins started as in the bulk, the joined cell has 1.2 µB, and its parts 0.0"], "moments_of_the_structures_atoms_bohr_magnetons": [0.04, -0.01, -0.13, 0.04, -0.01, -0.01, 0.0, 0.0, 0.76, 0.01, 0.02, 0.04, 0.03, -0.74, 0.01, -0.0, 0.05, 0.03, 0.0, -0.79, 0.05, 0.0, -0.0, -0.05, 0.79, 0.0, -0.03, -0.05, -0.0, 0.0, 0.79, -0.03, -0.04, 0.04, 0.03, -0.79, -0.0, 0.0, 0.05, 0.03, -0.0, -0.8, 0.05, 0.0, -0.0, -0.05, 0.8, -0.0, -0.04, -0.05, 0.0, 0.0, 1.03, -0.03, -0.04, 0.02, 0.01, -1.03, 0.0, 0.02, 0.04, 0.06, 0.09, -0.05, 0.04, 0.08, 1.55, 0.06, -1.55, -0.06, 1.56, -0.03, -1.56, 0.03, 1.55, -0.0, -1.55, 0.0, 1.56, -0.0, -1.56, 0.0, 1.56, -0.0, -1.55, 0.0, 1.56, 0.0, -1.55, 0.0, 1.55, -0.0, -1.55, 0.01, 1.56, 0.04, -1.55, -0.03, 1.53, -0.05, -1.54, 0.06, 1.55, 0.06, -1.55, -0.06, 1.56, -0.03, -1.56, 0.03, 1.55, -0.0, -1.55, 0.0, 1.56, -0.0, -1.56, 0.0, 1.55, -0.0, -1.55, 0.0, 1.56, 0.0, -1.55, -0.0, 1.55, -0.01, -1.55, 0.01, 1.55, 0.02, -1.55, -0.03, 1.53, -0.05, -1.52, 0.07, 1.55, 0.06, -1.55, -0.06, 1.56, -0.03, -1.56, 0.03, 1.55, -0.0, -1.55, 0.0, 1.56, -0.0, -1.56, 0.0, 1.55, 0.0, -1.55, 0.0, 1.56, 0.0, -1.55, -0.0, 1.55, -0.0, -1.55, 0.01, 1.56, 0.03, -1.51, -0.04, 1.54, -0.01, -1.52, 0.07, 1.55, 0.06, -1.55, -0.06, 1.56, -0.03, -1.56, 0.03, 1.55, -0.0, -1.55, 0.0, 1.56, -0.0, -1.56, 0.0, 1.55, -0.0, -1.55, 0.0, 1.56, 0.01, -1.55, -0.0, 1.55, -0.01, -1.55, 0.01, 1.56, 0.02, -1.53, 0.01, 1.54, -0.06, -1.21, 0.08], "structure": {"cell_A": [[8.15, 0.0, 0.0], [-0.555, 8.178, 0.0], [0.0, 0.0, 56.0]], "symbols": "Se Se V Se Se Se Se Se V Se Se Se Se V Se Se Se Se Se V Se Se Se Se V Se Se Se Se Se V Se Se Se Se V Se Se Se Se Se V Se Se Se Se V Se Se Se Se Se V Se Se Se Se V Se Se Se Se Se V Se Se Ni O Ni O Ni O Ni O Ni O Ni O Ni O Ni O Ni O Ni O Ni O Ni O Ni O Ni O Ni O Ni O Ni O Ni O Ni O Ni O Ni O Ni O Ni O Ni O Ni O Ni O Ni O Ni O Ni O Ni O Ni O Ni O Ni O Ni O Ni O Ni O Ni O Ni O Ni O Ni O Ni O Ni O Ni O Ni O Ni O Ni O Ni O Ni O Ni O Ni O Ni O Ni O Ni O Ni O Ni O Ni O Ni O Ni O Ni O Ni O Ni O Ni O Ni O Ni O Ni O Ni O Ni O Ni O Ni O Ni O Ni O Ni O", "substrate_atoms": 66, "positions_from_the_learned_potential_A": [[5.01, 5.8, 6.58], [3.11, 3.16, 7.42], [5.43, 4.1, 8.24], [7.03, 5.81, 7.68], [1.71, 4.21, 8.99], [5.54, 1.68, 8.57], [2.64, 7.87, 9.15], [1.18, 0.81, 9.13], [3.16, 2.19, 9.76], [7.37, 3.02, 9.38], [4.41, 4.62, 10.19], [0.35, 6.11, 11.25], [6.15, 7.09, 11.26], [2.14, 0.2, 11.37], [4.25, 1.51, 11.91], [2.25, 2.63, 12.06], [7.84, 0.73, 12.21], [2.79, 6.32, 12.22], [6.31, 4.3, 13.38], [7.31, 6.61, 13.49], [1.61, 7.54, 13.85], [0.14, 4.53, 14.54], [5.24, 7.46, 14.63], [3.77, 4.44, 15.31], [6.21, 5.37, 15.68], [7.22, 7.68, 15.78], [2.58, 5.66, 16.95], [6.24, 3.07, 16.95], [3.7, 1.15, 17.15], [1.72, 2.32, 17.17], [3.79, 3.6, 17.8], [7.42, 4.9, 17.86], [5.0, 5.89, 17.92], [0.93, 7.55, 19.3], [7.21, 0.36, 19.35], [2.69, 1.66, 19.41], [4.77, 2.94, 20.04], [2.79, 4.11, 20.06], [0.25, 2.19, 20.26], [3.35, 7.78, 20.27], [6.86, 5.75, 21.43], [-0.28, 8.07, 21.53], [2.72, 0.82, 21.9], [0.69, 5.98, 22.58], [6.35, 0.74, 22.68], [4.32, 5.9, 23.36], [6.77, 6.83, 23.73], [0.18, 0.96, 23.83], [3.21, 7.24, 24.94], [6.75, 4.54, 25.01], [4.06, 2.76, 25.19], [2.13, 3.99, 25.48], [4.33, 5.16, 25.86], [-0.2, 6.32, 25.95], [5.59, 7.38, 25.91], [1.69, 0.98, 26.85], [7.23, 2.58, 28.92], [3.31, 3.17, 27.55], [5.32, 4.57, 28.09], [3.31, 5.68, 28.1], [1.2, 3.58, 29.39], [4.9, 1.08, 28.02], [6.87, 7.69, 29.39], [1.05, 1.16, 28.98], [3.44, 1.8, 29.67], [0.94, 7.07, 29.77], [7.71, 5.63, 49.41], [3.77, 3.59, 49.42], [5.81, 3.59, 49.41], [5.67, 5.63, 49.42], [3.77, 3.59, 47.3], [5.81, 3.59, 47.28], [5.67, 5.63, 47.3], [7.71, 5.63, 47.28], [5.81, 3.59, 45.18], [5.67, 5.63, 45.16], [7.71, 5.63, 45.18], [3.77, 3.59, 45.16], [5.67, 5.64, 43.06], [7.71, 5.64, 43.06], [3.77, 3.59, 43.06], [5.81, 3.59, 43.06], [7.71, 5.64, 40.96], [3.78, 3.59, 40.96], [5.82, 3.59, 40.96], [5.68, 5.64, 40.96], [3.78, 3.6, 38.87], [5.82, 3.6, 38.87], [5.68, 5.64, 38.87], [7.72, 5.64, 38.87], [5.82, 3.6, 36.73], [5.68, 5.64, 36.78], [7.71, 5.64, 36.74], [3.78, 3.6, 36.78], [5.68, 5.64, 34.6], [7.71, 5.64, 34.68], [3.77, 3.59, 34.6], [5.81, 3.6, 34.66], [3.92, 1.55, 32.46], [3.78, 3.6, 32.53], [5.82, 3.59, 32.47], [5.68, 5.64, 32.5], [1.74, 3.59, 49.41], [5.95, 1.54, 49.42], [7.99, 1.54, 49.41], [7.85, 3.59, 49.42], [5.95, 1.54, 47.3], [7.99, 1.54, 47.28], [7.85, 3.59, 47.3], [1.74, 3.59, 47.28], [7.99, 1.55, 45.18], [7.85, 3.59, 45.16], [1.74, 3.59, 45.18], [5.95, 1.55, 45.16], [7.85, 3.59, 43.06], [1.74, 3.59, 43.06], [5.95, 1.55, 43.06], [7.99, 1.55, 43.06], [1.74, 3.59, 40.96], [5.95, 1.55, 40.96], [7.99, 1.55, 40.96], [7.85, 3.59, 40.96], [5.96, 1.55, 38.87], [8.0, 1.55, 38.87], [7.86, 3.6, 38.87], [1.74, 3.6, 38.87], [7.99, 1.56, 36.73], [7.85, 3.6, 36.78], [1.74, 3.59, 36.73], [5.95, 1.55, 36.78], [7.86, 3.6, 34.6], [1.74, 3.59, 34.67], [5.95, 1.55, 34.6], [7.99, 1.56, 34.67], [5.55, 7.68, 32.43], [5.95, 1.55, 32.53], [7.98, 1.55, 32.49], [7.84, 3.6, 32.53], [5.53, 7.68, 49.41], [1.6, 5.63, 49.42], [3.64, 5.63, 49.41], [3.5, 7.68, 49.42], [1.6, 5.63, 47.3], [3.63, 5.63, 47.28], [3.5, 7.68, 47.3], [5.53, 7.68, 47.28], [3.64, 5.63, 45.18], [3.5, 7.68, 45.16], [5.53, 7.68, 45.18], [1.6, 5.63, 45.16], [3.5, 7.68, 43.06], [5.53, 7.68, 43.06], [1.6, 5.64, 43.06], [3.64, 5.64, 43.06], [5.54, 7.68, 40.96], [1.6, 5.64, 40.96], [3.64, 5.64, 40.96], [3.5, 7.68, 40.96], [1.61, 5.64, 38.87], [3.64, 5.64, 38.87], [3.5, 7.69, 38.87], [5.54, 7.69, 38.87], [3.64, 5.64, 36.73], [3.5, 7.69, 36.78], [5.54, 7.69, 36.73], [1.6, 5.64, 36.78], [3.5, 7.69, 34.59], [5.53, 7.68, 34.67], [1.6, 5.64, 34.61], [3.65, 5.64, 34.66], [1.73, 3.59, 32.43], [1.61, 5.62, 32.57], [3.64, 5.64, 32.52], [3.51, 7.68, 32.5], [3.91, 1.54, 49.41], [7.57, 7.68, 49.42], [1.46, 7.68, 49.41], [1.87, 1.54, 49.42], [7.57, 7.68, 47.3], [1.46, 7.68, 47.28], [1.87, 1.54, 47.3], [3.91, 1.54, 47.28], [1.46, 7.68, 45.18], [1.88, 1.55, 45.16], [3.91, 1.55, 45.18], [7.57, 7.68, 45.16], [1.88, 1.55, 43.06], [3.91, 1.55, 43.06], [7.57, 7.68, 43.06], [1.46, 7.68, 43.06], [3.92, 1.55, 40.96], [7.58, 7.68, 40.96], [1.46, 7.68, 40.96], [1.88, 1.55, 40.96], [7.58, 7.69, 38.87], [1.47, 7.69, 38.87], [1.88, 1.55, 38.87], [3.92, 1.55, 38.87], [1.47, 7.69, 36.73], [1.88, 1.55, 36.78], [3.92, 1.55, 36.73], [7.58, 7.69, 36.78], [1.88, 1.55, 34.59], [3.91, 1.55, 34.65], [7.57, 7.69, 34.62], [1.47, 7.68, 34.67], [7.72, 5.65, 32.5], [7.56, 7.69, 32.62], [1.45, 7.67, 32.43], [1.87, 1.55, 32.52]], "relaxed_positions_A": [[5.01, 5.8, 6.58], [3.11, 3.16, 7.42], [5.43, 4.1, 8.24], [7.03, 5.81, 7.68], [1.71, 4.21, 8.99], [5.54, 1.68, 8.57], [2.64, 7.87, 9.15], [1.18, 0.81, 9.13], [3.16, 2.19, 9.76], [7.37, 3.02, 9.38], [4.41, 4.62, 10.19], [0.35, 6.11, 11.25], [6.15, 7.09, 11.26], [2.14, 0.2, 11.37], [4.25, 1.51, 11.91], [2.25, 2.63, 12.06], [7.84, 0.73, 12.21], [2.79, 6.32, 12.22], [6.31, 4.3, 13.38], [7.31, 6.61, 13.49], [1.61, 7.54, 13.85], [0.14, 4.53, 14.54], [5.24, 7.46, 14.63], [3.77, 4.44, 15.31], [6.21, 5.37, 15.68], [7.22, 7.68, 15.78], [2.58, 5.66, 16.95], [6.24, 3.07, 16.95], [3.7, 1.15, 17.15], [1.72, 2.32, 17.17], [3.79, 3.6, 17.8], [7.42, 4.9, 17.86], [5.0, 5.89, 17.92], [0.93, 7.55, 19.3], [7.21, 0.36, 19.35], [2.69, 1.66, 19.41], [4.77, 2.94, 20.04], [2.79, 4.11, 20.06], [0.25, 2.19, 20.26], [3.35, 7.78, 20.27], [6.86, 5.75, 21.43], [-0.28, 8.07, 21.53], [2.72, 0.82, 21.9], [0.69, 5.98, 22.58], [6.35, 0.74, 22.68], [4.32, 5.9, 23.36], [6.77, 6.83, 23.73], [0.18, 0.96, 23.83], [3.19, 7.17, 24.99], [6.85, 4.54, 25.05], [4.22, 2.66, 25.36], [2.26, 3.85, 25.51], [4.43, 5.15, 25.86], [-0.14, 6.4, 25.9], [5.62, 7.42, 25.94], [1.84, 0.98, 27.1], [7.31, 2.46, 29.21], [3.36, 3.04, 27.73], [5.4, 4.53, 28.18], [3.37, 5.61, 28.1], [1.27, 3.66, 29.65], [5.04, 0.99, 28.4], [7.32, 7.47, 29.5], [1.23, 1.22, 29.23], [3.6, 1.92, 29.98], [1.36, 7.24, 30.17], [7.64, 5.61, 49.29], [3.7, 3.56, 49.3], [5.74, 3.56, 49.29], [5.6, 5.61, 49.3], [3.7, 3.56, 47.17], [5.74, 3.56, 47.16], [5.6, 5.61, 47.17], [7.64, 5.61, 47.16], [5.74, 3.57, 45.06], [5.6, 5.61, 45.04], [7.64, 5.61, 45.06], [3.7, 3.57, 45.04], [5.6, 5.61, 42.93], [7.64, 5.61, 42.93], [3.71, 3.57, 42.93], [5.74, 3.57, 42.93], [7.65, 5.61, 40.84], [3.71, 3.57, 40.84], [5.75, 3.57, 40.84], [5.61, 5.61, 40.84], [3.71, 3.57, 38.75], [5.75, 3.57, 38.75], [5.61, 5.62, 38.75], [7.65, 5.62, 38.75], [5.75, 3.58, 36.65], [5.61, 5.62, 36.66], [7.65, 5.62, 36.66], [3.71, 3.58, 36.66], [5.61, 5.63, 34.56], [7.65, 5.63, 34.58], [3.71, 3.58, 34.55], [5.75, 3.59, 34.56], [3.85, 1.55, 32.43], [3.71, 3.62, 32.53], [5.75, 3.59, 32.48], [5.62, 5.64, 32.49], [1.67, 3.56, 49.29], [5.88, 1.52, 49.3], [7.92, 1.52, 49.29], [7.78, 3.56, 49.3], [5.88, 1.52, 47.17], [7.92, 1.52, 47.16], [7.78, 3.56, 47.17], [1.67, 3.56, 47.16], [7.92, 1.52, 45.06], [7.78, 3.57, 45.04], [1.67, 3.57, 45.06], [5.88, 1.52, 45.04], [7.78, 3.57, 42.93], [1.67, 3.57, 42.93], [5.88, 1.52, 42.93], [7.92, 1.52, 42.93], [1.67, 3.57, 40.84], [5.88, 1.53, 40.84], [7.92, 1.53, 40.84], [7.78, 3.57, 40.84], [5.89, 1.53, 38.75], [7.93, 1.53, 38.75], [7.79, 3.57, 38.75], [1.67, 3.57, 38.75], [7.93, 1.54, 36.65], [7.79, 3.58, 36.66], [1.68, 3.58, 36.65], [5.89, 1.54, 36.66], [7.79, 3.58, 34.55], [1.67, 3.58, 34.54], [5.89, 1.54, 34.55], [7.93, 1.54, 34.57], [5.48, 7.69, 32.48], [5.89, 1.54, 32.52], [7.91, 1.56, 32.48], [7.78, 3.61, 32.52], [5.46, 7.65, 49.29], [1.53, 5.61, 49.3], [3.57, 5.61, 49.29], [3.43, 7.65, 49.3], [1.53, 5.61, 47.17], [3.57, 5.61, 47.16], [3.43, 7.65, 47.17], [5.46, 7.65, 47.16], [3.57, 5.61, 45.06], [3.43, 7.65, 45.04], [5.47, 7.65, 45.06], [1.53, 5.61, 45.04], [3.43, 7.66, 42.93], [5.47, 7.66, 42.93], [1.53, 5.61, 42.93], [3.57, 5.61, 42.93], [5.47, 7.66, 40.84], [1.53, 5.61, 40.84], [3.57, 5.61, 40.84], [3.43, 7.66, 40.84], [1.54, 5.62, 38.75], [3.57, 5.62, 38.75], [3.43, 7.66, 38.75], [5.47, 7.66, 38.75], [3.58, 5.62, 36.66], [3.44, 7.67, 36.66], [5.47, 7.67, 36.65], [1.54, 5.63, 36.65], [3.44, 7.68, 34.55], [5.47, 7.67, 34.57], [1.54, 5.62, 34.58], [3.58, 5.63, 34.58], [1.66, 3.6, 32.37], [1.53, 5.64, 32.59], [3.59, 5.64, 32.52], [3.45, 7.67, 32.49], [3.84, 1.52, 49.29], [7.5, 7.65, 49.3], [1.39, 7.65, 49.29], [1.81, 1.52, 49.3], [7.5, 7.65, 47.17], [1.39, 7.65, 47.16], [1.81, 1.52, 47.17], [3.84, 1.52, 47.16], [1.39, 7.65, 45.06], [1.81, 1.52, 45.04], [3.84, 1.52, 45.06], [7.5, 7.65, 45.04], [1.81, 1.52, 42.93], [3.84, 1.52, 42.93], [7.5, 7.66, 42.93], [1.39, 7.66, 42.93], [3.85, 1.53, 40.84], [7.51, 7.66, 40.84], [1.39, 7.66, 40.84], [1.81, 1.53, 40.84], [7.51, 7.66, 38.75], [1.4, 7.66, 38.75], [1.81, 1.53, 38.75], [3.85, 1.53, 38.75], [1.4, 7.67, 36.65], [1.82, 1.53, 36.65], [3.85, 1.54, 36.64], [7.52, 7.67, 36.66], [1.81, 1.55, 34.53], [3.85, 1.54, 34.54], [7.51, 7.68, 34.58], [1.41, 7.67, 34.53], [7.64, 5.64, 32.52], [7.5, 7.68, 32.59], [1.38, 7.66, 32.47], [1.79, 1.53, 32.49]], "largest_force_eV_per_A": 0.052}, "notes_on_the_results": {"warnings": ["Alone, the slab of V₂Se₉ has states deep in its gap, as a face that isn't fully reconstructed does. Its bare levels, the dipole and the work may therefore be far from a real surface's, and so may the line-up where the crystals hardly bond.", "The joined cell has next to no gap in r²SCAN, so the offsets depend on how the states there are filled.", "The joined cell has rearranged, moving an atom of Se in V₂Se₉ by 2.0 Å, and another search could end elsewhere."]}, "run_times": ["structure search with the learned potential PET-MAD and D3 (210 atoms): 447 s on 16 vCPUs (AMD EPYC).", "r²SCAN+rVV10 potentials and edges of a bulk crystal in our DFT code, 2 runs (4 to 22 atoms): 7 to 25 s each on 16 vCPUs (AMD EPYC, Intel Xeon).", "HSE06 band edges of a bulk crystal in our DFT code (22 atoms): 12 s on 60 vCPUs (AMD EPYC).", "HSE06 band edges of a bulk crystal in our DFT code (4 atoms): 9 s on 16 vCPUs (AMD EPYC).", "r²SCAN+rVV10 relaxation of a slab in our DFT code, 5 runs (66 to 210 atoms): 110 to 3,902 s each on 16 vCPUs (Intel Xeon).", "r²SCAN+rVV10 single point of a slab in our DFT code (210 atoms): 1,493 s on 60 vCPUs (Intel Xeon).", "r²SCAN+rVV10 single point of a slab in our DFT code, 2 runs (66 to 144 atoms): 158 to 370 s each on 16 vCPUs (Intel Xeon)."]}